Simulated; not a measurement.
{"property": "ideal shear strength", "host": "ScN", "host_structure": "rock-salt", "load": "shear on (1 1 1) along [1 1 -2]", "series": ["Ideal strengths of rock-salt ScN", "The ideal strength of rock-salt crystals in shear on (1 1 1) along [1 1 -2]"], "definition": "The crystal's (1 1 1) planes, whose normal is z, are sheared evenly towards [1 1 -2], which is x, with its atoms and the other five stresses relaxed. The ideal strength is the first peak of the true stress against the engineering strain, along a path that keeps the cell's periodicity and the symmetry that the load leaves. It is an upper bound for a crystal with no defects, and real ones usually fail far below it.", "method": "r²SCAN, PBEsol and RPBE each relaxed the crystal and followed its own path, in VASP 6.6.1 (a patched build), in a cell of 2 atoms with 864 k-points and Gaussian smearing of 0.07 eV. All values are from plane waves to 600 eV and the PAW datasets Sc_sv_GW and N_GW_new. Stresses were corrected for the basis's Pulay stress. An optimiser of ours relaxed whatever the load's symmetry leaves free, until what was left should change the stress by about 1% or 0.02 GPa, though a point, even the peak, can be some 6% high where the crystal is about to give way. The highest point was then nudged, within that symmetry, and relaxed again more tightly. A fall of under 2% or 0.03 GPa isn't counted as a peak. The peak is the highest calculated point, so its strain can be off by half a step, and its stress can be about 2% low. HSE06 is a single point at r²SCAN's peak, on 216 k-points. Its stress is the slope of its energy along that path, with r²SCAN's change to the finer mesh added, so it only estimates its own peak. The runs had no spin, and at the highest stress a start from parallel moments found no lower state. r²SCAN's path was tested near its highest stress, and further back if it was unstable there. The test took the phonons by finite displacements (Phonopy), at the 16 wavevectors of a supercell of 32 atoms with 21 k-points, and long waves in every direction from the elastic constants under that stress. It misses instabilities at other wavevectors, and any that has healed by that strain. Wavevectors are in the conventional cell's reciprocal vectors. A long wave's stiffness isn't given where a phonon at Γ is imaginary. Gaps are those on the k-mesh. There is no spin–orbit coupling, zero-point motion or temperature.", "known_errors": "On the cases calculated so far, the main method missed its check against published measurements, most of them taken from abstracts or at second hand: a crystal's lowest limit in shear differed from the stress at an indenter's first pop-in by 38% (1.9 GPa) at the median of 22 crystals, and was the higher in 12, and the order was right in 83% of the pairs whose measurements differ by over 30%. In a sample of cases, a finer k-mesh with less smearing moved most peaks by under 1%, but several metals' by up to 7%. Where a curve pauses, the mesh can also decide whether that pause counts as the first peak, and so change the value severalfold. Single points in a second code, our DFT code, on the same structures gave most peak stresses within 2%, and all over 1 GPa within 6%. Where PBEsol's peak was estimated in the same way as HSE06's, as a test, it missed that functional's own by 1% at the median, but by over 10% in a few cases.", "peak_stress_GPa": {"r2SCAN": 42.7, "PBEsol": 43.3, "RPBE": 35.4, "HSE06": 42.4}, "agreement": "The methods span 7.9 GPa, or 19% of their mean size.", "strain_at_the_peak_percent": {"r2SCAN": 42.0, "PBEsol": 42.0, "RPBE": 42.0}, "how_the_path_ends": {"r2SCAN, PBEsol and RPBE": "The stress passes through a smooth peak."}, "earlier_instability": "In r²SCAN the path becomes unstable at about 9.2% strain and 15.0 GPa, which is 35% of its highest stress, by a soft phonon at q = (1, 0, 0). Beyond that the crystal would leave this path. It may fail there, or turn into a less symmetric form that carries more, which wasn't followed.", "peak_stress_over_modulus_under_this_load_r2SCAN": 0.266, "unstrained_crystal": {"space_group": "Fm-3m (225)", "conventional_cell_to_which_the_indices_refer": {"r2SCAN": {"a_ang": 4.497}, "PBEsol": {"a_ang": 4.467}, "RPBE": {"a_ang": 4.544}}, "modulus_under_this_load_from_the_elastic_constants_r2SCAN_GPa": 161, "the_same_from_a_parabola_through_the_path's_first_three_points_r2SCAN_GPa": 161, "structure_r2SCAN": {"cell_ang": [[-0.918, 1.59, 2.596], [-0.918, -1.59, 2.596], [1.836, 0.0, 2.596]], "atoms_ang": ["Sc 0.000 0.000 0.000", "N 0.000 0.000 3.895"]}}, "path_r2SCAN": {"columns": ["strain_percent", "stress_GPa", "energy_meV_per_atom", "volume_change_percent", "strain_along_z_percent", "the_Sc–N_bond_that_stretches_most_ang", "gap_eV"], "rows": ["0.0 | 0.0 | 0.0 | 0.0 | 0.0 | 2.249 | 0.33", "1.4 | 2.27 | 1.1 | 0.0 | 0.0 | 2.257 | 0.28", "3.5 | 5.73 | 7.1 | 0.1 | 0.1 | 2.269 | 0.22", "7.0 | 11.5 | 28.5 | 0.6 | 0.4 | 2.293 | 0.12", "10.5 | 17.1 | 64.1 | 1.3 | 0.9 | 2.319 | 0.03", "14.0 | 22.4 | 113.3 | 2.3 | 1.7 | 2.347 | 0.0", "17.5 | 27.1 | 174.8 | 3.5 | 2.5 | 2.377 | 0.0", "21.0 | 31.3 | 247.2 | 5.1 | 3.5 | 2.41 | 0.0", "24.5 | 34.7 | 328.5 | 6.8 | 4.6 | 2.445 | 0.0", "28.0 | 37.7 | 418.1 | 8.8 | 5.8 | 2.482 | 0.0", "31.5 | 39.8 | 513.3 | 11.0 | 7.1 | 2.52 | 0.0", "35.0 | 41.4 | 613.0 | 13.4 | 8.5 | 2.561 | 0.0", "38.5 | 42.1 | 715.1 | 16.1 | 9.9 | 2.604 | 0.0", "42.0 | 42.7 | 819.7 | 18.9 | 11.4 | 2.648 | 0.0", "45.5 | 42.4 | 924.3 | 22.0 | 12.9 | 2.694 | 0.0", "49.0 | 41.8 | 1028.8 | 25.2 | 14.5 | 2.741 | 0.0", "52.5 | 40.9 | 1132.0 | 28.6 | 16.1 | 2.789 | 0.0"]}, "tests_of_stability_r2SCAN": {"columns": ["strain_percent", "lowest_phonon", "stiffness_of_the_softest_long_wave_GPa"], "rows": ["7.0 | 2.89 THz at q = (1, 0, 0) | 116.2", "10.5 | 2.28i THz at q = (1, 0, 0) | 96.8", "14.0 | 3.68i THz at q = (1, 0, 0) | –", "21.0 | 7.27i THz at Γ | –", "35.0 | 12.35i THz at Γ | –"]}, "path_PBEsol_strain_percent_and_stress_GPa": "0.0 0.0; 1.4 2.31; 3.5 5.81; 7.0 11.6; 10.5 17.3; 14.0 22.7; 17.5 27.5; 21.0 31.8; 24.5 35.3; 28.0 38.3; 31.5 40.3; 35.0 42.0; 38.5 42.7; 42.0 43.3; 45.5 43.2; 49.0 42.6; 52.5 41.2", "path_RPBE_strain_percent_and_stress_GPa": "0.0 0.0; 1.4 1.92; 3.5 4.86; 7.0 9.78; 10.5 14.6; 14.0 19.0; 17.5 23.0; 21.0 26.5; 24.5 29.4; 28.0 31.7; 31.5 33.5; 35.0 34.6; 38.5 35.1; 42.0 35.4; 45.5 35.0; 49.0 34.3", "at_the_highest_stress_r2SCAN": {"space_group": "C2/m (12)", "stresses_xx_yy_zz_yz_xz_xy_GPa_tension_positive": [-0.07, 0.01, -0.09, 0.0, 42.7, 0.0], "bonds_in_the_cell_with_their_lengths_unstrained_and_here_ang": ["4 Sc–N: 2.25 to 2.65", "2 Sc–N: 2.25 to 1.99"], "structure": {"cell_ang": [[0.138, 1.636, 2.892], [0.138, -1.636, 2.892], [2.996, 0.0, 2.892]], "atoms_ang": ["Sc 0.000 0.000 0.000", "N 1.636 0.000 4.338"]}}, "gaps_there_on_HSE06's_mesh_eV": {"HSE06": 0.32, "r2SCAN": 0.0}, "run_times": ["r²SCAN relaxation of the crystal, in VASP (2 atoms): 120 s on 16 vCPUs (Intel Xeon).", "r²SCAN relaxations along the path, in VASP (2 atoms): 509 s on 16 vCPUs (Intel Xeon).", "r²SCAN single point at the peak, and a trial of moments, in VASP (2 atoms): 157 s on 16 vCPUs (AMD EPYC).", "HSE06 single point at the peak, in VASP (2 atoms): 410 s on 32 vCPUs (Intel Xeon).", "r²SCAN single point at the peak, in VASP (2 atoms): 19 s on 16 vCPUs (Intel Xeon).", "r²SCAN phonons and stiffness of the unstrained crystal, in VASP (32 atoms): 415 s on 32 vCPUs (AMD EPYC).", "r²SCAN phonons and stiffness of the strained crystal, in VASP, 5 runs (32 atoms): 653 to 834 s each on 32 vCPUs (AMD EPYC).", "PBEsol relaxation of the crystal, in VASP (2 atoms): 17 s on 16 vCPUs (AMD EPYC).", "PBEsol relaxations along the path, in VASP (2 atoms): 254 s on 16 vCPUs (AMD EPYC).", "RPBE relaxation of the crystal, in VASP (2 atoms): 12 s on 16 vCPUs (Intel Xeon).", "RPBE relaxations along the path, in VASP (2 atoms): 215 s on 16 vCPUs (Intel Xeon)."]}